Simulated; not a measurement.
{"series": "The Σ13 (320)[001] symmetric tilt boundary in diamond crystals", "what_changes": "the crystal", "about": "These values are gathered from the members' own records, and the series may have further members that aren't given here. A pair of members is compared in the methods that have both. The methods disagree on it if two put it in opposite orders, each by more than any stated margin, and it's otherwise too close to tell if one is within that margin. Signs are counted likewise. A percentage is null where the mean size is within the margin. Agreement between methods doesn't show that they're right.", "quantities": [{"quantity": "the boundary's energy, in J/m²", "methods_and_checks": [{"for": ["C"], "about": "DFT at 0 K in the DFT code, on the lowest form that a search with potentials found, but for any that was set aside. r²SCAN relaxed it, and HSE06 and PBEsol are single points, scaled to their own bulk volumes. The parted faces keep the boundary's repeat, or a small multiple of it, with no larger reconstruction, and may keep part of the boundary. A larger repeat or a further search may find a weaker cut. Our energies of semiconductors' boundaries have no lab check, as we found no usable measurement in Si or Ge."}, {"for": ["Ge", "Si"], "about": "DFT at 0 K in the DFT code, on the lowest form that a search with potentials found, but for any that was set aside. r²SCAN relaxed it, and HSE06 and PBEsol are single points, scaled to their own bulk volumes. The parted faces keep the boundary's repeat, with no larger reconstruction, and may keep part of the boundary. A larger repeat or a further search may find a weaker cut. Our energies of semiconductors' boundaries have no lab check, as we found no usable measurement in Si or Ge."}], "members": [{"member": "C", "r²SCAN": 3.845, "HSE06": 3.931, "PBEsol": 3.684}, {"member": "Ge", "r²SCAN": 0.548, "HSE06": 0.536, "PBEsol": 0.46}, {"member": "Si", "r²SCAN": 0.652, "HSE06": 0.641, "PBEsol": 0.55}], "agreement": {"margin": 0.02, "all methods": {"on_each_member's_sign": {"agree": 3, "disagree": 0}, "on_each_pair's_order": {"agree": 3, "disagree": 0}}, "HSE06 against r²SCAN": {"on_each_member's_sign": {"agree": 3, "disagree": 0}, "on_each_pair's_order": {"agree": 3, "disagree": 0}, "mean_difference": 0.021, "mean_absolute_difference_as_percent_of_the_mean_size": 2.2, "mean_absolute_difference_in_changes_between_members_as_percent_of_their_mean_size": 3.0}, "PBEsol against r²SCAN": {"on_each_member's_sign": {"agree": 3, "disagree": 0}, "on_each_pair's_order": {"agree": 3, "disagree": 0}, "mean_difference": -0.117, "mean_absolute_difference_as_percent_of_the_mean_size": 7.0, "mean_absolute_difference_in_changes_between_members_as_percent_of_their_mean_size": 2.2}}}, {"quantity": "the work of separation, in J/m²", "methods_and_checks": [{"for": ["C"], "about": "DFT at 0 K in the DFT code, on the lowest form that a search with potentials found, but for any that was set aside. r²SCAN relaxed it, and HSE06 and PBEsol are single points, scaled to their own bulk volumes. The parted faces keep the boundary's repeat, or a small multiple of it, with no larger reconstruction, and may keep part of the boundary. A larger repeat or a further search may find a weaker cut. Our energies of semiconductors' boundaries have no lab check, as we found no usable measurement in Si or Ge."}, {"for": ["Ge", "Si"], "about": "DFT at 0 K in the DFT code, on the lowest form that a search with potentials found, but for any that was set aside. r²SCAN relaxed it, and HSE06 and PBEsol are single points, scaled to their own bulk volumes. The parted faces keep the boundary's repeat, with no larger reconstruction, and may keep part of the boundary. A larger repeat or a further search may find a weaker cut. Our energies of semiconductors' boundaries have no lab check, as we found no usable measurement in Si or Ge."}], "members": [{"member": "C", "r²SCAN": 6.17, "HSE06": 6.95, "PBEsol": 6.8}, {"member": "Ge", "r²SCAN": 1.81, "HSE06": 1.74, "PBEsol": 1.68}, {"member": "Si", "r²SCAN": 2.67, "HSE06": 2.68, "PBEsol": 2.52}], "agreement": {"margin": 0.04, "all methods": {"on_each_member's_sign": {"agree": 3, "disagree": 0}, "on_each_pair's_order": {"agree": 3, "disagree": 0}}, "HSE06 against r²SCAN": {"on_each_member's_sign": {"agree": 3, "disagree": 0}, "on_each_pair's_order": {"agree": 3, "disagree": 0}, "mean_difference": 0.24, "mean_absolute_difference_as_percent_of_the_mean_size": 8.1, "mean_absolute_difference_in_changes_between_members_as_percent_of_their_mean_size": 19.5}, "PBEsol against r²SCAN": {"on_each_member's_sign": {"agree": 3, "disagree": 0}, "on_each_pair's_order": {"agree": 3, "disagree": 0}, "mean_difference": 0.117, "mean_absolute_difference_as_percent_of_the_mean_size": 8.5, "mean_absolute_difference_in_changes_between_members_as_percent_of_their_mean_size": 17.9}}}, {"quantity": "the excess volume, in Å³/Å²", "methods_and_checks": [{"for": ["C"], "about": "DFT at 0 K in the DFT code, on the lowest form that a search with potentials found, but for any that was set aside. r²SCAN relaxed it, and HSE06 and PBEsol are single points, scaled to their own bulk volumes. The parted faces keep the boundary's repeat, or a small multiple of it, with no larger reconstruction, and may keep part of the boundary. A larger repeat or a further search may find a weaker cut. Our energies of semiconductors' boundaries have no lab check, as we found no usable measurement in Si or Ge."}, {"for": ["Ge", "Si"], "about": "DFT at 0 K in the DFT code, on the lowest form that a search with potentials found, but for any that was set aside. r²SCAN relaxed it, and HSE06 and PBEsol are single points, scaled to their own bulk volumes. The parted faces keep the boundary's repeat, with no larger reconstruction, and may keep part of the boundary. A larger repeat or a further search may find a weaker cut. Our energies of semiconductors' boundaries have no lab check, as we found no usable measurement in Si or Ge."}], "members": [{"member": "C", "r²SCAN": 0.07}, {"member": "Ge", "r²SCAN": 0.02}, {"member": "Si", "r²SCAN": 0.0}]}]}